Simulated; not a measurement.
{"material": "Pnma Sb₂S₃(100) on R-3m NaYS₂(10-14)", "family": "junctions of semiconductors and insulators", "design": {"substrate": "NaYS2", "film": "Sb2S3", "fit": 1}, "method": "One abrupt interface between two stoichiometric slabs in vacuum, at 0 K, with the film strained to the substrate. Indices are on the axes of each space group's standard setting. Each crystal was relaxed beforehand in r²SCAN+rVV10 in VASP. The learned potential PET-MAD ranked its faces and endings, and with D3 chose the arrangement, and but for magnetic metals and some other magnets set the film's thinning and inner displacements and each slab's far face, which DFT holds as they are. r²SCAN+rVV10 in our DFT code (PAW, 480 eV, dipole correction) relaxed up to 6 Å on each side of the interface, and the same atoms of each slab alone, for up to three pairs of endings. The values are those of the pair with the highest work of separation less the cost of its two cuts, which is the potential's less what the bare slabs gain in DFT. Band edges are those of the unstrained bulk crystals in HSE06, plus any spin–orbit shift from r²SCAN in VASP, lined up by the atoms' potentials in each slab's middle, and followed to the interface along any field there.", "check_against_measurements": {"summary": "The valence offsets were compared with published measurements on 103 pairs, whatever face was measured, and the conduction offsets on 40, many of them derived from measured gaps. They were 0.91 and 0.93 eV off (root mean square). Half of the valence offsets were within 0.38 eV, but 19 missed by over 1 eV, and the worst by 3.9 eV. Sorted afterwards, those with a face that is said to be made neutral by a partly filled plane, or with a warning of a field, did no better than predicting no change, and those with a gap of over 6 eV were about 1.2 eV off. The work and the dipole are unchecked. About a fifth of the library was added after this comparison: most of its magnets, ordered alloys and semimetals, every crystal of over 24 atoms, and those with Pr, Nd or a noble gas.", "properties": {"valence offset": {"bar": "missed, with a mean error in a change of 0.92 eV, against a bar of 0.35 and 1.76 for predicting no change", "least_change_taken_as_resolved": "0.95 eV"}, "conduction offset": {"bar": "missed, with a mean error in a change of 0.70 eV, against a bar of 0.35 and 1.42 for predicting no change", "least_change_taken_as_resolved": "0.95 eV"}}}, "known_limit": "Our DFT code often warns that a k-mesh, which is shifted off Γ, lacks the crystal's symmetry. For 107 bulk crystals with that warning, the HSE06 gaps were within 0.1 eV of VASP's. Its effect on the slabs is untested.", "warnings": ["Nothing tests how far the two crystals would react in time, or whether this interface could be grown. Other faces, endings or oxygen contents can give very different values."], "substrate": {"formula": "NaYS2", "space_group": "R-3m", "lattice_lengths_A": [3.959, 3.959, 19.667], "face": "(10-14)", "cells_in_the_ending": 1, "outer_planes_before_relaxing": "NaYS₂, NaYS₂ at 2.9 Å", "on_the_relaxed_bare_face": "each element's outermost atom lies at a depth of 0.0 Å for S, 0.1 Å for Na and 0.3 Å for Y", "hse06_gap_eV": 3.18, "r2scan_rvv10_gap_without_spin_orbit_coupling_eV": 2.63, "spin_orbit_coupling_included": true, "bare_ionisation_energy_eV": 5.78, "bare_electron_affinity_eV": 2.6}, "film": {"formula": "Sb2S3", "space_group": "Pnma", "lattice_lengths_A": [11.443, 3.839, 11.22], "face": "(100)", "cells_in_the_ending": 1, "outer_planes_before_relaxing": "S, SbS at 0.8 Å, SbS at 1.9 Å, SbS at 2.8 Å", "on_the_relaxed_bare_face": "each element's outermost atom lies at a depth of 0.0 Å for S and 0.7 Å for Sb", "note": "The lattice lengths are the unstrained crystal's, and the bare levels the strained film's.", "hse06_gap_eV": 1.78, "r2scan_rvv10_gap_without_spin_orbit_coupling_eV": 1.47, "spin_orbit_coupling_included": true, "bare_ionisation_energy_eV": 5.76, "bare_electron_affinity_eV": 3.97}, "fit": "3 cells of Sb₂S₃(100) on 4 of NaYS₂(10-14), with [010] along [4-40-1], in 126.5 Å² and 232 atoms; the film is strained by +0.3% and −2.4% in the plane and +0.9% along its normal", "values": {"valence_offset_eV": -0.04, "conduction_offset_eV": -1.43, "work_of_separation_J_per_m2": 0.29, "shortest_distance_across_A": 2.91, "interface_dipole_eV": -0.06, "alignment": "between types I and II, as the two valence edges are nearly level"}, "standard_errors": {}, "definitions": {"valence_offset_eV": "The film's valence edge less the substrate's.", "conduction_offset_eV": "The film's conduction edge less the substrate's.", "work_of_separation_J_per_m2": "The energy to part the interface into two relaxed slabs, with the film still strained.", "shortest_distance_across_A": "The shortest distance between an atom of the substrate and one of the film.", "interface_dipole_eV": "How far joining raises the film's levels against the substrate's, from where a common vacuum level puts them."}, "search": ["the learned potential PET-MAD, with D3's dispersion, relaxed 32 placings, and has a work of separation of 0.34 J/m² for this one", "NaYS₂ ends, before relaxing and in one cell of its face, in NaYS₂, NaYS₂ at 2.9 Å", "Sb₂S₃ ends, before relaxing and in one cell of its face, in S, SbS at 0.8 Å, SbS at 1.9 Å, SbS at 2.8 Å"], "other_endings": [], "bonding": "shortest distance across 2.91 Å (S–Y, the film's atom first); contacts within 1.17 times their covalent radii and 0.7 Å of both atoms' shortest: S–Y 1.6 per nm² at 2.91–3.11 Å, Sb–Na 0.8 per nm² at 3.55 Å", "structure": {"cell_A": [[7.917, 7.992, 0.0], [-7.917, 7.992, 0.0], [0.0, 0.0, 56.0]], "symbols": "S Na Y S S Na Y S S Na Y S S Na Y S S Na Y S S Na Y S S Na Y S S Na Y S S Na Y S S Na Y S S Na Y S S Na Y S S Na Y S S Na Y S S Na Y S S Na Y S S Na Y S S Na Y S S Na Y S S Na Y S S Na Y S S Na Y S S Na Y S S Na Y S S Na Y S S Na Y S S Na Y S S Na Y S S Sb S S Sb Sb S S Sb S S Sb S S Sb Sb S S Sb S S Sb S S Sb Sb S S Sb S S Sb S S Sb Sb S S Sb S S Sb S S Sb Sb S S Sb S S Sb S S Sb Sb S S Sb S S Sb S S Sb Sb S S Sb S S Sb S S Sb Sb S S Sb S S Sb S S Sb Sb S S Sb S S Sb S S Sb Sb S S Sb S S Sb S S Sb Sb S S Sb S S Sb S S Sb Sb S S Sb S", "substrate_atoms": 112, "positions_from_the_learned_potential_A": [[5.94, 6.35, 7.13], [0.0, 12.24, 7.25], [0.0, 8.12, 7.42], [-1.98, 10.04, 7.33], [0.0, 8.28, 10.06], [5.94, 6.17, 10.05], [-1.98, 10.2, 10.06], [-0.0, 12.08, 10.15], [-1.98, 10.24, 12.82], [-0.0, 8.14, 12.89], [-0.0, 12.14, 12.89], [5.94, 6.04, 12.96], [-0.0, 12.2, 15.64], [-1.98, 10.1, 15.71], [5.94, 6.11, 15.71], [-0.0, 8.0, 15.78], [5.94, 6.17, 18.45], [-0.0, 12.06, 18.52], [-0.0, 8.07, 18.52], [-1.98, 9.96, 18.59], [0.0, 8.12, 21.25], [5.96, 6.02, 21.41], [-1.97, 10.0, 21.33], [-0.01, 11.89, 21.36], [-2.02, 10.12, 24.04], [-3.93, 7.9, 24.02], [3.94, 4.06, 24.03], [-1.96, 13.77, 24.47], [1.98, 6.35, 7.13], [3.96, 4.25, 7.25], [-3.96, 8.12, 7.42], [1.98, 2.05, 7.33], [-3.96, 8.28, 10.06], [1.98, 6.17, 10.05], [1.98, 2.21, 10.06], [3.96, 4.09, 10.15], [1.98, 2.25, 12.82], [-3.96, 8.14, 12.89], [3.96, 4.14, 12.89], [1.98, 6.04, 12.96], [3.96, 4.21, 15.64], [1.98, 2.11, 15.71], [1.98, 6.11, 15.71], [-3.96, 8.0, 15.78], [1.98, 6.17, 18.45], [3.96, 4.07, 18.52], [-3.96, 8.07, 18.52], [-5.94, 9.96, 18.59], [-3.97, 8.13, 21.23], [1.97, 6.05, 21.4], [1.97, 2.01, 21.38], [-3.96, 11.92, 21.38], [1.99, 2.13, 24.14], [7.87, 7.96, 24.14], [-0.03, 4.09, 24.08], [1.98, 5.83, 24.3], [-5.94, 6.35, 7.13], [-3.96, 4.25, 7.25], [3.96, 8.12, 7.42], [1.98, 10.04, 7.33], [3.96, 8.28, 10.06], [-5.94, 6.17, 10.05], [1.98, 10.2, 10.06], [-3.96, 4.09, 10.15], [1.98, 10.24, 12.82], [3.96, 8.14, 12.89], [-3.96, 4.14, 12.89], [-5.94, 6.04, 12.96], [-3.96, 4.21, 15.64], [1.98, 10.1, 15.71], [-5.94, 6.11, 15.71], [3.96, 8.0, 15.78], [-5.94, 6.17, 18.45], [-3.96, 4.07, 18.52], [3.96, 8.07, 18.52], [1.98, 9.96, 18.59], [3.98, 8.1, 21.26], [1.97, 14.0, 21.33], [2.0, 10.0, 21.34], [3.96, 11.91, 21.41], [2.05, 10.08, 24.0], [0.01, 7.94, 24.28], [0.02, 11.97, 24.06], [1.89, 13.88, 24.13], [-1.98, 6.35, 7.13], [0.0, 4.25, 7.25], [0.0, 0.13, 7.42], [-1.98, 2.05, 7.33], [0.0, 0.29, 10.06], [-1.98, 6.17, 10.05], [-1.98, 2.21, 10.06], [-0.0, 4.09, 10.15], [-1.98, 2.25, 12.82], [-0.0, 0.15, 12.89], [-0.0, 4.14, 12.89], [-1.98, 6.04, 12.96], [-0.0, 4.21, 15.64], [-1.98, 2.11, 15.71], [-1.98, 6.11, 15.71], [-0.0, 0.01, 15.78], [-1.98, 6.17, 18.45], [-0.0, 4.07, 18.52], [-0.0, 0.07, 18.52], [5.94, 9.96, 18.59], [-0.01, 0.13, 21.26], [-1.98, 6.01, 21.31], [-2.0, 2.03, 21.38], [0.01, 3.9, 21.4], [-1.97, 2.15, 24.12], [3.96, 7.94, 24.26], [-3.97, 4.08, 24.16], [-1.98, 5.87, 24.07], [0.79, 3.01, 48.87], [-1.72, 2.85, 48.16], [-6.4, 7.61, 48.14], [-1.72, 5.51, 46.99], [-5.89, 9.75, 46.94], [-4.57, 5.72, 46.12], [-1.07, 2.22, 45.89], [-4.24, 8.04, 45.09], [-0.98, 4.77, 44.76], [-3.58, 4.71, 44.06], [1.74, 2.01, 43.08], [-6.25, 7.43, 42.41], [-1.54, 2.65, 42.16], [-3.66, 7.5, 41.26], [0.69, 3.09, 41.05], [-3.38, 4.55, 40.35], [-6.95, 8.13, 40.15], [-1.14, 4.98, 39.24], [-4.38, 8.19, 39.0], [-4.44, 5.64, 38.32], [0.85, 2.96, 37.31], [-1.73, 2.86, 36.64], [-6.43, 7.65, 36.39], [-1.67, 5.47, 35.49], [-6.02, 9.88, 35.27], [-4.59, 5.75, 34.59], [-1.02, 2.17, 34.37], [-4.19, 7.99, 33.48], [-0.95, 4.77, 33.23], [-3.53, 4.67, 32.56], [1.76, 2.06, 31.62], [-6.25, 7.4, 30.93], [-1.53, 2.62, 30.56], [-3.71, 7.47, 29.78], [0.75, 3.02, 29.55], [-3.21, 4.34, 28.75], [-7.03, 8.27, 28.72], [-1.03, 4.87, 27.58], [-4.28, 8.2, 27.54], [-4.37, 5.5, 26.83], [6.07, 8.33, 48.87], [3.56, 8.18, 48.16], [-1.12, 12.93, 48.14], [3.56, 10.84, 46.99], [-0.61, 15.07, 46.94], [0.71, 11.05, 46.12], [4.2, 7.55, 45.89], [1.04, 13.36, 45.09], [4.29, 10.09, 44.76], [1.7, 10.04, 44.06], [7.02, 7.34, 43.08], [-0.97, 12.76, 42.41], [3.74, 7.98, 42.16], [1.62, 12.82, 41.26], [5.97, 8.41, 41.05], [1.9, 9.88, 40.35], [-1.67, 13.46, 40.15], [4.13, 10.31, 39.24], [0.9, 13.52, 39.0], [0.84, 10.96, 38.32], [6.12, 8.29, 37.31], [3.54, 8.19, 36.64], [-1.15, 12.98, 36.39], [3.61, 10.8, 35.49], [-0.74, 15.21, 35.27], [0.69, 11.08, 34.59], [4.25, 7.5, 34.37], [1.09, 13.32, 33.48], [4.32, 10.09, 33.23], [1.75, 10.0, 32.56], [6.96, 7.31, 31.56], [-0.89, 12.68, 30.82], [3.65, 8.0, 30.49], [1.6, 12.92, 29.73], [6.15, 8.34, 29.46], [2.21, 9.55, 28.89], [-1.66, 13.47, 28.59], [4.18, 10.18, 27.5], [0.98, 13.56, 27.4], [0.68, 11.16, 26.76], [3.43, 5.67, 48.87], [0.92, 5.51, 48.16], [-3.76, 10.27, 48.14], [0.92, 8.18, 46.99], [-3.25, 12.41, 46.94], [-1.93, 8.38, 46.12], [1.57, 4.88, 45.89], [-1.6, 10.7, 45.09], [1.65, 7.43, 44.76], [-0.94, 7.37, 44.06], [4.38, 4.68, 43.08], [-3.61, 10.1, 42.41], [1.1, 5.32, 42.16], [-1.02, 10.16, 41.26], [3.33, 5.75, 41.05], [-0.74, 7.22, 40.35], [-4.31, 10.8, 40.15], [1.5, 7.64, 39.24], [-1.74, 10.86, 39.0], [-1.8, 8.3, 38.32], [3.48, 5.62, 37.31], [0.91, 5.52, 36.64], [-3.79, 10.32, 36.39], [0.97, 8.13, 35.49], [-3.38, 12.54, 35.27], [-1.95, 8.41, 34.59], [1.62, 4.83, 34.37], [-1.55, 10.65, 33.48], [1.68, 7.43, 33.23], [-0.89, 7.33, 32.56], [4.38, 4.69, 31.5], [-3.59, 10.08, 30.9], [1.09, 5.39, 30.57], [-1.07, 10.21, 29.7], [3.33, 5.68, 29.48], [-0.6, 7.06, 28.75], [-4.36, 10.72, 28.62], [1.51, 7.63, 27.49], [-1.77, 10.96, 27.46], [-1.82, 8.32, 26.86]], "relaxed_positions_A": [[5.94, 6.35, 7.13], [0.0, 12.24, 7.25], [0.0, 8.12, 7.42], [-1.98, 10.04, 7.33], [0.0, 8.28, 10.06], [5.94, 6.17, 10.05], [-1.98, 10.2, 10.06], [-0.0, 12.08, 10.15], [-1.98, 10.24, 12.82], [0.0, 8.14, 12.89], [0.0, 12.14, 12.89], [5.94, 6.04, 12.96], [0.0, 12.2, 15.64], [-1.98, 10.1, 15.71], [5.94, 6.11, 15.71], [0.0, 8.0, 15.78], [5.94, 6.17, 18.45], [0.0, 12.06, 18.52], [0.0, 8.07, 18.52], [-1.98, 9.96, 18.59], [0.0, 8.13, 21.25], [5.96, 6.03, 21.39], [-1.97, 10.0, 21.32], [-0.01, 11.9, 21.36], [-2.02, 10.11, 24.04], [-3.94, 7.91, 24.01], [3.94, 4.06, 24.03], [-1.95, 13.75, 24.53], [1.98, 6.35, 7.13], [3.96, 4.25, 7.25], [-3.96, 8.12, 7.42], [1.98, 2.05, 7.33], [-3.96, 8.28, 10.06], [1.98, 6.17, 10.05], [1.98, 2.21, 10.06], [3.96, 4.09, 10.15], [1.98, 2.25, 12.82], [-3.96, 8.14, 12.89], [3.96, 4.14, 12.89], [1.98, 6.04, 12.96], [3.96, 4.21, 15.64], [1.98, 2.11, 15.71], [1.98, 6.11, 15.71], [-3.96, 8.0, 15.78], [1.98, 6.17, 18.45], [3.96, 4.07, 18.52], [-3.96, 8.07, 18.52], [-5.94, 9.96, 18.59], [-3.97, 8.13, 21.24], [1.97, 6.05, 21.39], [1.97, 2.01, 21.36], [-3.96, 11.93, 21.39], [1.99, 2.13, 24.14], [7.86, 7.96, 24.15], [-0.02, 4.09, 24.05], [1.99, 5.83, 24.33], [-5.94, 6.35, 7.13], [-3.96, 4.25, 7.25], [3.96, 8.12, 7.42], [1.98, 10.04, 7.33], [3.96, 8.28, 10.06], [-5.94, 6.17, 10.05], [1.98, 10.2, 10.06], [-3.96, 4.09, 10.15], [1.98, 10.24, 12.82], [3.96, 8.14, 12.89], [-3.96, 4.14, 12.89], [-5.94, 6.04, 12.96], [-3.96, 4.21, 15.64], [1.98, 10.1, 15.71], [-5.94, 6.11, 15.71], [3.96, 8.0, 15.78], [-5.94, 6.17, 18.45], [-3.96, 4.07, 18.52], [3.96, 8.07, 18.52], [1.98, 9.96, 18.59], [3.98, 8.11, 21.27], [1.97, 14.01, 21.32], [2.0, 10.0, 21.33], [3.96, 11.92, 21.41], [2.06, 10.08, 23.99], [0.02, 7.93, 24.24], [0.02, 11.96, 24.04], [1.88, 13.88, 24.17], [-1.98, 6.35, 7.13], [0.0, 4.25, 7.25], [0.0, 0.13, 7.42], [-1.98, 2.05, 7.33], [0.0, 0.29, 10.06], [-1.98, 6.17, 10.05], [-1.98, 2.21, 10.06], [-0.0, 4.09, 10.15], [-1.98, 2.25, 12.82], [0.0, 0.15, 12.89], [0.0, 4.14, 12.89], [-1.98, 6.04, 12.96], [0.0, 4.21, 15.64], [-1.98, 2.11, 15.71], [-1.98, 6.11, 15.71], [0.0, 0.01, 15.78], [-1.98, 6.17, 18.45], [0.0, 4.07, 18.52], [0.0, 0.07, 18.52], [5.94, 9.96, 18.59], [-0.01, 0.14, 21.27], [-1.97, 6.02, 21.32], [-1.99, 2.03, 21.36], [0.02, 3.91, 21.39], [-1.97, 2.15, 24.12], [3.97, 7.94, 24.23], [-3.95, 4.08, 24.12], [-1.98, 5.87, 24.09], [0.77, 3.03, 48.88], [-1.74, 2.87, 48.17], [-6.41, 7.63, 48.15], [-1.74, 5.53, 47.0], [-5.91, 9.77, 46.95], [-4.59, 5.74, 46.13], [-1.09, 2.24, 45.9], [-4.26, 8.06, 45.1], [-1.0, 4.79, 44.77], [-3.59, 4.73, 44.07], [1.72, 2.03, 43.09], [-6.26, 7.45, 42.42], [-1.56, 2.68, 42.17], [-3.68, 7.52, 41.27], [0.67, 3.11, 41.06], [-3.4, 4.58, 40.36], [-6.97, 8.15, 40.16], [-1.16, 5.0, 39.25], [-4.4, 8.22, 39.01], [-4.46, 5.66, 38.33], [0.83, 2.98, 37.32], [-1.75, 2.88, 36.65], [-6.45, 7.68, 36.4], [-1.69, 5.49, 35.5], [-6.03, 9.9, 35.28], [-4.61, 5.77, 34.6], [-1.04, 2.19, 34.38], [-4.21, 8.01, 33.49], [-0.97, 4.79, 33.24], [-3.55, 4.69, 32.57], [1.73, 2.07, 31.62], [-6.28, 7.41, 30.91], [-1.56, 2.63, 30.6], [-3.7, 7.48, 29.78], [0.71, 3.08, 29.57], [-3.25, 4.37, 28.81], [-7.03, 8.26, 28.71], [-1.06, 4.89, 27.65], [-4.27, 8.19, 27.53], [-4.36, 5.51, 26.85], [6.05, 8.36, 48.88], [3.54, 8.2, 48.17], [-1.14, 12.96, 48.15], [3.54, 10.86, 47.0], [-0.63, 15.1, 46.95], [0.69, 11.07, 46.13], [4.19, 7.57, 45.9], [1.02, 13.39, 45.1], [4.28, 10.12, 44.77], [1.68, 10.06, 44.07], [7.0, 7.36, 43.09], [-0.99, 12.78, 42.42], [3.72, 8.0, 42.17], [1.6, 12.85, 41.27], [5.95, 8.44, 41.06], [1.88, 9.9, 40.36], [-1.69, 13.48, 40.16], [4.12, 10.33, 39.25], [0.88, 13.54, 39.01], [0.82, 10.99, 38.33], [6.11, 8.31, 37.32], [3.53, 8.21, 36.65], [-1.17, 13.01, 36.4], [3.59, 10.82, 35.5], [-0.75, 15.23, 35.28], [0.67, 11.1, 34.6], [4.24, 7.52, 34.38], [1.07, 13.34, 33.49], [4.31, 10.12, 33.24], [1.73, 10.02, 32.57], [6.96, 7.32, 31.56], [-0.87, 12.67, 30.8], [3.65, 8.02, 30.51], [1.59, 12.92, 29.71], [6.12, 8.36, 29.48], [2.2, 9.57, 28.88], [-1.67, 13.47, 28.6], [4.18, 10.22, 27.53], [1.0, 13.56, 27.35], [0.68, 11.14, 26.75], [3.41, 5.69, 48.88], [0.9, 5.54, 48.17], [-3.78, 10.29, 48.15], [0.9, 8.2, 47.0], [-3.27, 12.43, 46.95], [-1.95, 8.4, 46.13], [1.55, 4.91, 45.9], [-1.62, 10.72, 45.1], [1.64, 7.45, 44.77], [-0.95, 7.39, 44.07], [4.36, 4.7, 43.09], [-3.62, 10.12, 42.42], [1.08, 5.34, 42.17], [-1.04, 10.18, 41.27], [3.31, 5.77, 41.06], [-0.76, 7.24, 40.36], [-4.33, 10.82, 40.16], [1.48, 7.67, 39.25], [-1.76, 10.88, 39.01], [-1.82, 8.32, 38.33], [3.47, 5.65, 37.32], [0.89, 5.54, 36.65], [-3.81, 10.34, 36.4], [0.95, 8.16, 35.5], [-3.39, 12.57, 35.28], [-1.97, 8.43, 34.6], [1.6, 4.86, 34.38], [-1.57, 10.68, 33.49], [1.67, 7.45, 33.24], [-0.91, 7.36, 32.57], [4.37, 4.7, 31.51], [-3.62, 10.11, 30.92], [1.08, 5.39, 30.61], [-1.08, 10.21, 29.71], [3.32, 5.69, 29.49], [-0.62, 7.1, 28.78], [-4.38, 10.74, 28.64], [1.52, 7.62, 27.52], [-1.76, 10.96, 27.45], [-1.8, 8.31, 26.86]], "largest_force_eV_per_A": 0.046}, "run_times": ["structure search with the learned potential PET-MAD and D3 (232 atoms): 642 s on 16 vCPUs (AMD EPYC).", "r²SCAN+rVV10 potentials and edges of a bulk crystal in our DFT code, 2 runs (4 to 20 atoms): 6 s each on 16 vCPUs (AMD EPYC).", "HSE06 band edges of a bulk crystal in our DFT code, 2 runs (4 to 20 atoms): 6 to 18 s each on 16 vCPUs (AMD EPYC).", "r²SCAN+rVV10 relaxation of a slab in our DFT code, 3 runs (112 to 232 atoms): 62 to 1,181 s each on 16 vCPUs (Intel Xeon).", "r²SCAN+rVV10 single point of a slab in our DFT code, 3 runs (112 to 232 atoms): 60 to 713 s each on 16 vCPUs (Intel Xeon)."]}